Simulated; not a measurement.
{"series": "Paramagnetic pairs with Zn on a site of In in bixbyite In₂O₃, at the charge +1", "what_changes": "its partner (a small v is a vacancy)", "about": "These values are gathered from the members' own records, and the series may have further members that aren't given here. A pair of members is compared in the methods that have both. The methods disagree on it if two put it in opposite orders, each by more than any stated margin, and it's otherwise too close to tell if one is within that margin. Signs are counted likewise. A percentage is null where the mean size is within the margin. Agreement between methods doesn't show that they're right.", "quantities": [{"quantity": "the principal hyperfine coupling of ¹¹⁵In, for the shell and along the axis where it's largest in HSE06, in MHz", "methods_and_checks": ["These are calculated by DFT in VASP, in HSE06, a dielectric-dependent PBE0, r²SCAN and PBEsol, all at HSE06's static structure, with no spin–orbit coupling. Even in the hybrids, a small isotropic part can be off by tens of per cent or more for that reason, as each record's tests on radicals show. Each cell has one k-point. For the same spin density a coupling goes as 1/S. Against measured couplings, HSE06's median error in size was 7% for nuclei other than transition-metal guests' own, which passed our check, and 39% for those, which missed it: d³ and d⁵ ions were too small, and the d⁷ and d⁸ ions of Co, Ni and Cu too large."], "members": [{"member": "F_O, S = 1/2", "note": "on site 2 of In's 2 kinds (6 O at a mean 2.19 Å in the crystal)", "HSE06": -167.0, "DD-PBE0": -162.0, "r²SCAN": -137.0, "PBEsol": -95.8}, {"member": "Ge_In, S = 1/2", "note": "on site 1 of In's 2 kinds (6 O at a mean 2.18 Å in the crystal) and site 2 of In's 2 kinds (6 O at a mean 2.19 Å in the crystal); perhaps not the lowest state", "HSE06": -215.0, "DD-PBE0": -209.0, "r²SCAN": -167.0, "PBEsol": -109.0}, {"member": "H_i, S = 1/2", "note": "on site 2 of In's 2 kinds (6 O at a mean 2.19 Å in the crystal)", "HSE06": -129.0, "DD-PBE0": -127.0, "r²SCAN": -127.0, "PBEsol": -112.0}, {"member": "Hf_In, S = 1/2", "note": "on site 2 of In's 2 kinds (6 O at a mean 2.19 Å in the crystal) and site 2 of In's 2 kinds (6 O at a mean 2.19 Å in the crystal); perhaps not the lowest state", "HSE06": -185.0, "DD-PBE0": -179.0, "r²SCAN": -145.0, "PBEsol": -99.3}, {"member": "N_O, S = 1/2", "note": "on site 2 of In's 2 kinds (6 O at a mean 2.19 Å in the crystal)", "HSE06": -115.0, "DD-PBE0": -112.0, "r²SCAN": -135.0, "PBEsol": -113.0}, {"member": "Si_In, S = 1/2", "note": "on site 2 of In's 2 kinds (6 O at a mean 2.19 Å in the crystal) and site 2 of In's 2 kinds (6 O at a mean 2.19 Å in the crystal); perhaps not the lowest state", "HSE06": -151.0, "DD-PBE0": -146.0, "r²SCAN": -127.0, "PBEsol": -109.0}, {"member": "Sn_In, S = 1/2", "note": "on site 2 of In's 2 kinds (6 O at a mean 2.19 Å in the crystal) and site 2 of In's 2 kinds (6 O at a mean 2.19 Å in the crystal); perhaps not the lowest state", "HSE06": -125.0, "DD-PBE0": -124.0, "r²SCAN": -125.0, "PBEsol": -111.0}, {"member": "Ti_In, S = 1/2", "note": "on site 2 of In's 2 kinds (6 O at a mean 2.19 Å in the crystal) and site 2 of In's 2 kinds (6 O at a mean 2.19 Å in the crystal); perhaps not the lowest state", "HSE06": -126.0, "DD-PBE0": -125.0, "r²SCAN": -125.0, "PBEsol": -111.0}, {"member": "Zr_In, S = 1/2", "note": "on site 2 of In's 2 kinds (6 O at a mean 2.19 Å in the crystal) and site 2 of In's 2 kinds (6 O at a mean 2.19 Å in the crystal); a small coupling of Zr is rough", "HSE06": -120.0, "DD-PBE0": -119.0, "r²SCAN": -120.0, "PBEsol": -110.0}], "agreement": {"margin": 1.0, "all methods": {"on_each_member's_sign": {"agree": 9, "disagree": 0}, "on_each_pair's_order": {"agree": 4, "disagree": 24, "too_close_to_tell": 8}}, "DD-PBE0 against HSE06": {"on_each_member's_sign": {"agree": 9, "disagree": 0}, "on_each_pair's_order": {"agree": 35, "disagree": 0, "too_close_to_tell": 1}, "mean_difference": 3.33, "mean_absolute_difference_as_percent_of_the_mean_size": 2.3, "mean_absolute_difference_in_changes_between_members_as_percent_of_their_mean_size": 6.5}, "r²SCAN against HSE06": {"on_each_member's_sign": {"agree": 9, "disagree": 0}, "on_each_pair's_order": {"agree": 29, "disagree": 5, "too_close_to_tell": 2}, "mean_difference": 13.9, "mean_absolute_difference_as_percent_of_the_mean_size": 12.4, "mean_absolute_difference_in_changes_between_members_as_percent_of_their_mean_size": 67.5}, "PBEsol against HSE06": {"on_each_member's_sign": {"agree": 9, "disagree": 0}, "on_each_pair's_order": {"agree": 4, "disagree": 23, "too_close_to_tell": 9}, "mean_difference": 40.3, "mean_absolute_difference_as_percent_of_the_mean_size": 27.2, "mean_absolute_difference_in_changes_between_members_as_percent_of_their_mean_size": 111.4}}}, {"quantity": "the principal hyperfine coupling of ¹⁷O, for the shell and along the axis where it's largest in HSE06, in MHz", "methods_and_checks": ["These are calculated by DFT in VASP, in HSE06, a dielectric-dependent PBE0, r²SCAN and PBEsol, all at HSE06's static structure, with no spin–orbit coupling. Even in the hybrids, a small isotropic part can be off by tens of per cent or more for that reason, as each record's tests on radicals show. Each cell has one k-point. For the same spin density a coupling goes as 1/S. Against measured couplings, HSE06's median error in size was 7% for nuclei other than transition-metal guests' own, which passed our check, and 39% for those, which missed it: d³ and d⁵ ions were too small, and the d⁷ and d⁸ ions of Co, Ni and Cu too large."], "members": [{"member": "F_O, S = 1/2", "note": "on site 2 of In's 2 kinds (6 O at a mean 2.19 Å in the crystal)", "HSE06": -186.0, "DD-PBE0": -183.0, "r²SCAN": -179.0, "PBEsol": -124.0}, {"member": "Ge_In, S = 1/2", "note": "on site 1 of In's 2 kinds (6 O at a mean 2.18 Å in the crystal) and site 2 of In's 2 kinds (6 O at a mean 2.19 Å in the crystal); perhaps not the lowest state", "HSE06": -252.0, "DD-PBE0": -247.0, "r²SCAN": -241.0, "PBEsol": -156.0}, {"member": "H_i, S = 1/2", "note": "on site 2 of In's 2 kinds (6 O at a mean 2.19 Å in the crystal)", "HSE06": -289.0, "DD-PBE0": -286.0, "r²SCAN": -292.0, "PBEsol": -182.0}, {"member": "Hf_In, S = 1/2", "note": "on site 2 of In's 2 kinds (6 O at a mean 2.19 Å in the crystal) and site 2 of In's 2 kinds (6 O at a mean 2.19 Å in the crystal); perhaps not the lowest state", "HSE06": -209.0, "DD-PBE0": -206.0, "r²SCAN": -193.0, "PBEsol": -129.0}, {"member": "N_O, S = 1/2", "note": "on site 2 of In's 2 kinds (6 O at a mean 2.19 Å in the crystal)", "HSE06": -118.0, "DD-PBE0": -117.0, "r²SCAN": -130.0, "PBEsol": -102.0}, {"member": "Si_In, S = 1/2", "note": "on site 2 of In's 2 kinds (6 O at a mean 2.19 Å in the crystal) and site 2 of In's 2 kinds (6 O at a mean 2.19 Å in the crystal); perhaps not the lowest state", "HSE06": -250.0, "DD-PBE0": -247.0, "r²SCAN": -263.0, "PBEsol": -194.0}, {"member": "Sn_In, S = 1/2", "note": "on site 2 of In's 2 kinds (6 O at a mean 2.19 Å in the crystal) and site 2 of In's 2 kinds (6 O at a mean 2.19 Å in the crystal); perhaps not the lowest state", "HSE06": -291.0, "DD-PBE0": -287.0, "r²SCAN": -297.0, "PBEsol": -187.0}, {"member": "Ti_In, S = 1/2", "note": "on site 2 of In's 2 kinds (6 O at a mean 2.19 Å in the crystal) and site 2 of In's 2 kinds (6 O at a mean 2.19 Å in the crystal); perhaps not the lowest state", "HSE06": -293.0, "DD-PBE0": -290.0, "r²SCAN": -300.0, "PBEsol": -186.0}, {"member": "Zr_In, S = 1/2", "note": "on site 2 of In's 2 kinds (6 O at a mean 2.19 Å in the crystal) and site 2 of In's 2 kinds (6 O at a mean 2.19 Å in the crystal); a small coupling of Zr is rough", "HSE06": -294.0, "DD-PBE0": -291.0, "r²SCAN": -306.0, "PBEsol": -192.0}], "agreement": {"margin": 1.0, "all methods": {"on_each_member's_sign": {"agree": 9, "disagree": 0}, "on_each_pair's_order": {"agree": 28, "disagree": 5, "too_close_to_tell": 3}}, "DD-PBE0 against HSE06": {"on_each_member's_sign": {"agree": 9, "disagree": 0}, "on_each_pair's_order": {"agree": 33, "disagree": 0, "too_close_to_tell": 3}, "mean_difference": 3.11, "mean_absolute_difference_as_percent_of_the_mean_size": 1.3, "mean_absolute_difference_in_changes_between_members_as_percent_of_their_mean_size": 1.5}, "r²SCAN against HSE06": {"on_each_member's_sign": {"agree": 9, "disagree": 0}, "on_each_pair's_order": {"agree": 34, "disagree": 1, "too_close_to_tell": 1}, "mean_difference": -2.11, "mean_absolute_difference_as_percent_of_the_mean_size": 4.0, "mean_absolute_difference_in_changes_between_members_as_percent_of_their_mean_size": 18.5}, "PBEsol against HSE06": {"on_each_member's_sign": {"agree": 9, "disagree": 0}, "on_each_pair's_order": {"agree": 29, "disagree": 5, "too_close_to_tell": 2}, "mean_difference": 81.1, "mean_absolute_difference_as_percent_of_the_mean_size": 33.5, "mean_absolute_difference_in_changes_between_members_as_percent_of_their_mean_size": 50.7}}}]}